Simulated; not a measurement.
{"film": "amorphous In–Ga–Zn oxide (In:Ga:Zn = 2:3:1)", "defect": "an oxygen vacancy", "series": "Oxygen vacancies in amorphous In–Ga–Zn oxide (In:Ga:Zn = 2:3:1), from site to site", "method": "Plane-wave PAW DFT in our DFT code, at the one k-point (¼, ¼, ¼) and at the film's own fixed lattice. r²SCAN found the structures, with the middle of a smooth cutoff at 330 eV in the searches and then at 540 eV. HSE06, DD-PBE0 and HISS are single points at those structures, at 510 eV. DD-PBE0 has 1/ε∞ = 0.282 of exact exchange, by the film's calculated ε∞, and HISS is a double range-separated hybrid. An even number of electrons was relaxed without spin, and then tested for a lower magnetic state in r²SCAN, but in the hybrids only at saddles with a narrow gap. \"HSE06, relaxed\" is no single point, but has each structure converged again in HSE06. At each charge DFT relaxed starting structures about the site, and for a full shell that stayed there a learned potential proposed more. The lowest form at the site was taken, which needn't be the lowest in the cell. Where hops were searched, it then settled, step by step, into any lower minimum that it reaches with its electrons kept, either over less than 0.2 eV or, if that minimum is no hop away, by a way no higher than its lowest hop. Values are for the settled form unless they say otherwise. A vacancy lies at that O site of the perfect film which is left over when all O are matched to those by the least movement, so it can move while trapped electrons stay on some of the same metals. An ionised one often settles at another site, and its main level then includes that move. Annealing, which wasn't done, would let an ionised one find lower sites and the glass close up further about it, and so raise its levels. A hop moves an O or H by over 1.5 Å to another site, or changes what an H is bonded to. It keeps any trapped electrons at every minimum and saddle on its way, and in r²SCAN has a barrier back of at least 0.15 eV. Its barrier is r²SCAN's highest saddle over the start, with no zero-point energy or correction for images. Where it has several, those within 0.1 eV of that one were tested too, and some lower ones, as where its prefactor is large. Its rate adds the waiting time over any of them that lengthens the wait by a quarter or more in some method. An untested one may still be the slowest. A rate is along that one way, and counts no time in any minimum but the start. A hop's end may fall further. A single hop may be undone, so these aren't the activation energies of diffusion. Climbing-image nudged elastic bands (NEBs) ran towards the likeliest neighbouring minima. A saddle was sought at each hump, and any that converged was relaxed down both sides, until saddles, or NEBs with no hump, joined the two ends, or a few rounds had run. The lowest hops found are given, with each sort of end in turn. Rates are from harmonic transition-state theory with quantum modes and no thermal expansion, times Skodje and Truhlar's tunnelling factor for a parabolic barrier. A prefactor is one saddle's rate divided by exp(−barrier/kT), so it includes the zero-point energy, which the barrier leaves out. Every method's rate has r²SCAN's prefactor, in which any other mode within 15 cm⁻¹ of zero counts as 15. The modes are the whole cell's, at the lower cutoff. Structures and charges are r²SCAN's. In, Ga and Zn count as bonded to O within 2.65, 2.35 and 2.5 Å, and to H within 2.45, 2.2 and 2.25. A bond to O is broken or made if it passes that by 0.15 Å on both sides. Coordinates are in Å from the O, the vacant site, the H or the middle of two H.", "film's_making": "The film is modelled by 8 cubic, periodic and stoichiometric cells of 174 atoms, with no surface and no hydrogen of their own. A learned potential cooled each from a melt, at 10 K/ps from 1,900 to 700 K, at no pressure. r²SCAN relaxed the cells to zero pressure, though a cube keeps a shear stress of about 1 GPa, and aged them: it put a vacancy (neutral, and +2) or a proton at each O, or a hydride beside each metal atom, relaxed, undid that and relaxed again, and kept any form that was over 0.04 eV lower with no O–O or metal–metal bond. A wider search can still find lower ones. A sputtered or ALD film isn't made so, and its structure may differ.", "known_errors": "At 34 sites r²SCAN's search was repeated with twice the effort and another seed. Of their 50 lowest barriers, 37 stayed within 0.05 eV. The rest moved by a median of 24%, and three several-fold, mostly as the defect began in another form. At the full cutoff and with opposite finite differences, 12 hops' r²SCAN prefactors moved by 0.08 of a decade (root mean square; 20%), but the harmonic approximation itself wasn't tested. Converged again in cells eight times as large, in r²SCAN at the lower cutoff, 61 barriers moved by 0.10 eV (root mean square; 12% of their mean), and most where the defect rearranges the film widely. Nine more had saddles whose filled level lay over r²SCAN's conduction edge or within 0.3 eV of it, and at least four of those ionised. Even with their electrons kept at the defect, the nine fell by 25% on average (17% in HSE06 at those structures), and two by over 75%. At the same structures, 31 r²SCAN barriers differed in VASP by 0.05 eV (root mean square; 6%). Against the RPA at the same structures, 36 barriers of defects with H were on average 12% lower in r²SCAN, and 7 to 8% in HSE06 and DD-PBE0, while HISS's scattered by 12%. For 24 of bare vacancies, the root mean square difference was 5% in HSE06 and DD-PBE0, 10% in r²SCAN and 14% in HISS. ", "lab_check": "We found no measured barrier or rate that is known to be this defect's, so these values are unchecked. Models of films' anneals and transistors' drift that were built on like calculations have missed their tests against measurements.", "cell": {"atoms": "In24 Ga36 Zn12 O102", "side_Å": 12.92, "film's_density_g/cm³": 5.81}, "site": "cell 8, site 117 (In2Ga2), an O that was chosen at random, apart from its cell's others", "charges": [{"charge": "+2", "start": {"vacant_O_site_in_the_perfect_film,_which_isn't_the_chosen_one": {"its_metals_(and_how_many_O_each_has)": "Ga at 1.88 Å (5 O), Ga at 1.89 Å (4 O), In at 2.09 Å (6 O), Zn at 2.27 Å (5 O)", "Bader_charge_e": -1.31, "electron's_potential_energy_over_the_mean_at_O_eV": -0.09}}, "search": "19 relaxations at neighbouring places, 48 NEBs and 45 saddles", "hops": [{"hop": "the vacancy moves", "saddles_on_the_way": 2, "at_the_highest": "a rearrangement on the way", "film's_change": {"furthest_move": "O by 1.79 Å", "move_over_0.5_Å": "14 O, 3 Ga, 2 Zn and 2 In", "bonds_broken": "5 In–O, 5 Ga–O and 8 Zn–O", "bonds_made": "5 In–O, 4 Ga–O and 3 Zn–O"}, "saddle": {"its_unstable_mode_moves_most": "O", "moving_O's_metals": "Ga at 1.85 Å (5 O), In at 2.08 Å (5 O), Zn at 2.10 Å (5 O)", "atoms_within_3.5_Å_of_the_moving_O_xyz": "O 0.00 0.00 0.00; Ga 1.05 -0.99 1.16; In -0.94 -0.95 -1.60; Zn 0.40 1.97 0.59; O 1.75 0.86 1.74; In -1.61 0.35 2.35; O 0.57 -2.76 0.60; O -1.45 2.24 1.26; O 0.04 -1.16 2.73; O -0.13 0.40 -3.00; Ga 0.94 1.79 -2.36; O -2.06 -2.32 -0.31; O 0.93 2.97 -0.94; O -2.82 -0.01 -1.63; O 2.87 -1.53 0.88", "imaginary_wavenumber_cm⁻¹": 70}, "end": {"metals_about_the_emptied_site": "GaZn2"}, "end_over_the_start_eV": {"r²SCAN": -0.18, "HSE06": -0.19, "DD-PBE0": -0.2, "HISS": -0.37, "HSE06, relaxed": -0.2}, "barrier_eV": {"r²SCAN": 0.36, "HSE06": 0.46, "DD-PBE0": 0.49, "HISS": 0.59, "HSE06, relaxed": 0.43}, "barrier's_range_across_methods": {"eV": 0.22, "percent_of_their_mean": 47}, "repeats": [{"method": "Exact exchange with RPA correlation in our DFT code, on r²SCAN's orbitals, with a screening cutoff of 200 eV and at the same k-point and structures. The program warns of so coarse a mesh, but in one InGaZnO₄ cell a 2×2×2 one moved a level and two barriers by under 0.01 eV (about 1% of a barrier).", "barrier_eV": 0.47}], "zero-point_change_eV": -0.06, "other_saddles_that_slow_it": [{"over_r²SCAN's_highest_eV": {"r²SCAN": -0.06, "HSE06": -0.07, "DD-PBE0": -0.07, "HISS": -0.13}, "imaginary_wavenumber_cm⁻¹": 80, "zero-point_change_eV": -0.03, "prefactor_THz": {"100 °C": 12.0, "250 °C": 12.0, "400 °C": 11.0}}], "rates": {"100 °C": {"prefactor_THz": 400.0, "log10_of_the_rate_per_second": {"r²SCAN": 8.8, "HSE06": 7.7, "DD-PBE0": 7.3, "HISS": 6.5, "HSE06, relaxed": 8.1}, "range_in_decades": 2.3}, "250 °C": {"prefactor_THz": 340.0, "log10_of_the_rate_per_second": {"r²SCAN": 10.0, "HSE06": 9.2, "DD-PBE0": 9.0, "HISS": 8.5, "HSE06, relaxed": 9.5}, "range_in_decades": 1.6}, "400 °C": {"prefactor_THz": 310.0, "log10_of_the_rate_per_second": {"r²SCAN": 10.7, "HSE06": 10.1, "DD-PBE0": 9.9, "HISS": 9.5, "HSE06, relaxed": 10.3}, "range_in_decades": 1.2}}, "notes": ["Its rates count the other saddle given too, while the barrier and the prefactor beside them are those of r²SCAN's highest alone. A height over it is from single points at both saddles, as the search left them, with spin tested only at a narrow gap. Relaxed HSE06 takes HSE06's."]}, {"hop": "the vacancy moves", "saddles_on_the_way": 3, "film's_change": {"furthest_move": "O by 1.85 Å", "move_over_0.5_Å": "20 O, 6 Ga, 1 Zn and 2 In", "bonds_broken": "4 In–O, 8 Ga–O and 8 Zn–O", "bonds_made": "5 In–O, 5 Ga–O and 3 Zn–O"}, "saddle": {"its_unstable_mode_moves_most": "O", "moving_O's_metals": "In at 1.99 Å (5 O), In at 2.00 Å (5 O)", "atoms_within_3.5_Å_of_the_moving_O_xyz": "O 0.00 0.00 0.00; In -1.98 0.21 0.06; In 1.83 -0.52 0.61; O -1.90 -1.93 -0.54; O -1.29 2.48 0.09; Ga -0.54 -2.78 0.37; O 1.87 1.48 1.65; Ga -0.24 2.53 -1.55; O 1.28 -2.77 0.58; O 2.88 -0.73 -1.13; O 0.96 1.53 -2.62; O -2.54 0.14 2.04; Zn 0.79 0.35 3.15; In 0.44 2.99 1.38", "imaginary_wavenumber_cm⁻¹": 137}, "end": {"metals_about_the_emptied_site": "In2GaZn"}, "end_over_the_start_eV": {"r²SCAN": 0.55, "HSE06": 0.55, "DD-PBE0": 0.55, "HISS": 0.39, "HSE06, relaxed": 0.53}, "barrier_eV": {"r²SCAN": 1.06, "HSE06": 1.04, "DD-PBE0": 1.04, "HISS": 0.86, "HSE06, relaxed": 1.01}, "barrier's_range_across_methods": {"eV": 0.2, "percent_of_their_mean": 20}, "zero-point_change_eV": 0.03, "rates": {"100 °C": {"prefactor_THz": 120.0, "log10_of_the_rate_per_second": {"r²SCAN": -0.2, "HSE06": 0.0, "DD-PBE0": 0.1, "HISS": 2.5, "HSE06, relaxed": 0.5}, "range_in_decades": 2.8}, "250 °C": {"prefactor_THz": 160.0, "log10_of_the_rate_per_second": {"r²SCAN": 4.0, "HSE06": 4.2, "DD-PBE0": 4.2, "HISS": 6.0, "HSE06, relaxed": 4.5}, "range_in_decades": 2.0}, "400 °C": {"prefactor_THz": 190.0, "log10_of_the_rate_per_second": {"r²SCAN": 6.3, "HSE06": 6.5, "DD-PBE0": 6.5, "HISS": 7.9, "HSE06, relaxed": 6.7}, "range_in_decades": 1.5}}}, {"hop": "the vacancy moves", "saddles_on_the_way": 3, "film's_change": {"furthest_move": "O by 2.52 Å", "move_over_0.5_Å": "20 O, 4 Ga, 3 In and 1 Zn", "bonds_broken": "8 In–O, 6 Ga–O and 6 Zn–O", "bonds_made": "6 In–O, 6 Ga–O and 4 Zn–O"}, "saddle": {"its_unstable_mode_moves_most": "Ga", "moving_O's_metals": "Ga at 1.81 Å (4 O), In at 2.16 Å (6 O)", "atoms_within_3.5_Å_of_the_moving_O_xyz": "O 0.00 0.00 0.00; Ga -0.02 1.76 0.40; In -1.17 -0.69 1.68; Ga 1.42 -0.91 -2.15; O -0.89 1.65 2.11; O -0.11 -1.80 -2.22; Zn -2.51 1.20 -0.68; O 1.60 2.54 0.55; O -1.28 2.74 -0.53; O -1.08 -2.74 1.17; Ga -1.88 -1.39 -2.18; O -2.25 0.36 -2.31; O 0.51 -1.48 2.87; O -3.17 0.05 0.80", "imaginary_wavenumber_cm⁻¹": 75}, "end": {"metals_about_the_emptied_site": "InGa2"}, "end_over_the_start_eV": {"r²SCAN": 0.14, "HSE06": 0.16, "DD-PBE0": 0.18, "HISS": 0.22, "HSE06, relaxed": 0.15}, "barrier_eV": {"r²SCAN": 1.07, "HSE06": 1.15, "DD-PBE0": 1.17, "HISS": 1.15, "HSE06, relaxed": 1.15}, "barrier's_range_across_methods": {"eV": 0.1, "percent_of_their_mean": 9}, "zero-point_change_eV": -0.03, "rates": {"100 °C": {"prefactor_THz": 260.0, "log10_of_the_rate_per_second": {"r²SCAN": -0.1, "HSE06": -1.1, "DD-PBE0": -1.4, "HISS": -1.1, "HSE06, relaxed": -1.1}, "range_in_decades": 1.4}, "250 °C": {"prefactor_THz": 270.0, "log10_of_the_rate_per_second": {"r²SCAN": 4.1, "HSE06": 3.3, "DD-PBE0": 3.1, "HISS": 3.4, "HSE06, relaxed": 3.4}, "range_in_decades": 1.0}, "400 °C": {"prefactor_THz": 280.0, "log10_of_the_rate_per_second": {"r²SCAN": 6.4, "HSE06": 5.8, "DD-PBE0": 5.6, "HISS": 5.9, "HSE06, relaxed": 5.8}, "range_in_decades": 0.7}}}]}, {"charge": "0", "start": {"vacant_O_site_in_the_perfect_film": {"its_metals_(and_how_many_O_each_has)": "Ga at 1.95 Å (5 O), Ga at 2.12 Å (5 O), In at 2.13 Å (7 O), In at 2.30 Å (6 O)", "Bader_charge_e": -1.33, "electron's_potential_energy_over_the_mean_at_O_eV": -0.17}, "trapped_electrons": {"of_the_highest_filled_level": "Ga with 3 O has 21% (and gains 0.72 e), In with 5 O has 15% (and gains 0.49 e)", "closest_of_those_metals": "Ga–In at 2.66 Å, against 3.02 in the perfect film"}}, "search": "15 relaxations at neighbouring places, 18 NEBs and 19 saddles", "ionising": "It can give electrons to the conduction band. In r²SCAN the lowest such way found has its top 0.58 eV over the start. That is only an upper bound, and has no rate, since the band lies well over its true edge at this k-point.", "hops": "None with a converged saddle and its electrons trapped all the way was found within about 3.5 eV, which doesn't show that there is none."}], "note_on_the_runs": "A run of rough relaxations has up to four, with the time of all and the steps of the longest.", "run_times": ["rough r²SCAN relaxations of a search, in our DFT code, 11 runs (173 atoms): 237 to 2,072 s each on 4 vCPUs (AMD EPYC, Intel Xeon).", "rough r²SCAN bands, with their saddles and descents, in our DFT code, 64 runs (173 atoms): 203 to 4,180 s each on 4 vCPUs (AMD EPYC, Intel Xeon).", "rough r²SCAN bands, with their saddles and descents, in our DFT code, 2 runs (173 atoms): 164 to 728 s each on 8 vCPUs (Intel Xeon).", "r²SCAN saddle search and single point, in our DFT code, 4 runs (173 atoms): 195 to 240 s each on 8 vCPUs (AMD EPYC).", "single points in HSE06, DD-PBE0, HISS, with the search for lower states, in our DFT code, 6 runs (173 atoms): 40 to 61 s each on one H100.", "HSE06 saddle search and single point, in our DFT code, 3 runs (173 atoms): 39 to 50 s each on one H100.", "r²SCAN relaxation and single point, in our DFT code, 3 runs (173 atoms): 174 to 481 s each on 8 vCPUs (AMD EPYC, Intel Xeon).", "HSE06 relaxation and single point, in our DFT code, 3 runs (173 atoms): 22 to 31 s each on one H100.", "the whole cell's rough r²SCAN force constants, by finite differences, in our DFT code, 5 runs (173 atoms): 196 to 207 s each on one H100.", "single point with r²SCAN, then the RPA, in our DFT code, 2 runs (173 atoms): 96 to 105 s each on one H100.", "single points in r²SCAN, HSE06, DD-PBE0, HISS, with the search for lower states, in our DFT code, 2 runs (173 atoms): 41 to 46 s each on one H100."]}